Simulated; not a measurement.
{"subject": "a clean grain boundary", "material": "IrAl (CsCl type)", "boundary": "Σ21 (541)[-111] symmetric tilt boundary", "method": "Plane-wave PAW DFT in our DFT code, at 0 K, without vibrations or spin–orbit coupling. The cell is a periodic bicrystal of 112 atoms, with two equivalent boundaries about 13 Å apart. r²SCAN relaxed its atoms (to 0.01 eV/Å, from a shaken start in place of the program's test for saddles) and its third vector, with the other two held at r²SCAN's bulk lattice. The boundary's energy is the bicrystal's excess over the perfect crystal, on the same k-points in the plane. The work of separation is the energy to part one boundary into two faces in the same repeat, so it has no plastic work and no larger reconstruction. The faces are as the cut leaves them, and may keep part of the boundary. r²SCAN relaxed the faces on a coarser mesh, and their energy is on the bicrystal's. The values in PBEsol and RPBE are single points on r²SCAN's structures, scaled evenly to each method's own bulk volume. The bicrystal's mesh has 56 k-points, a Gaussian smearing of 0.15 eV is extrapolated to none, and the smooth cutoff's middle is 570 eV in r²SCAN, 450 eV in PBEsol and 450 eV in RPBE. The search for lower electronic states was on for these energies.", "search": "Potentials only proposed the structures. 387 trials, many with annealing, varied the grains' slide and the boundary's number of atoms, in repeats of up to 2 coincidence cells, at the crystal's own composition. Most ran on the learned potential NEP89, and the learned potential PET-MAD ranked the best. The first two searches, which were independent, ended on the same energy. r²SCAN relaxed 4 candidates, and this is the lowest that ended soundly, or the simplest within 0.003 J/m² plus 0.7% of it. The cut is the weakest that the potential found among 99 flat and wavy ones.", "lab_check": "Our energies of conducting compounds' boundaries have no lab check, as we found no usable measurement.", "our_tests": "These are of samples from all our crystals. Of 62 boundaries searched again, about three times as long and from other seeds, 4 fell by 3 to 5% in energy and no other by over 1%. In 30, grains 1.7 times as thick changed the energy by 1.3% on average (at most 6.5%), and the excess volume by 0.03 Å (10% of its mean). Relaxing 13 again, with no symmetry and the program's own tolerances and test for saddles, left 12 within 0.5%, while one grain of the other transformed. On six, VASP's r²SCAN was within 3% of our DFT code's in the work of separation, and in the energy within 4%, or 0.003 J/m² for a twin of 0.02.", "doubts": ["Its work of separation is an upper bound, as a larger repeat or a further search may find a weaker cut."], "geometry": {"relation": "The upper grain is the lower one turned by 180° about the boundary's normal.", "disorientation_deg": 21.8, "lower_grain's_directions": {"x": "[-111]", "y": "[1-23]"}, "r²SCAN_lattice_constants_A": [2.994, 2.994, 2.994], "in_series": ["symmetric tilt about [-111], at 21.8° (the tilt angle, which is 0° on (110))"]}, "boundary_energy_J_m2": {"r²SCAN": 1.313, "PBEsol": 1.26, "RPBE": 1.088}, "work_of_separation_J_m2": {"r²SCAN": 3.1, "PBEsol": 3.28, "RPBE": 2.54}, "agreement": "The methods agree on the sign of the boundary's energy, and span 17% of r²SCAN's value. The methods agree on the sign of the work of separation, and span 24% of r²SCAN's value.", "r²SCAN_form": {"about": "A bond joins unlike atoms within 3.24 Å, so any between like atoms go uncounted. An atom is disturbed if its nearest shells, of twelve or more atoms, lie, as a root mean square, over a tenth of the shortest bond from their places in either grain. A hole's radius is the distance from its middle to the nearest nucleus. Counts are for one boundary.", "excess_volume_A3_per_A2": 0.35, "repeat_in_coincidence_cells": 1, "repeat's_area_A2": 58.1, "the_boundary's_plane_is": "no mirror or glide plane", "disturbed_atoms_per_nm2": 37.9, "net_bonds_missing_per_nm2": 15.5, "bonds_cut_in_separation_per_nm2": 24.1, "shortest_distances_A": {"bicrystal": {"Al–Al": 2.66, "Al–Ir": 2.42, "Ir–Ir": 2.76}, "bulk": {"Al–Al": 2.99, "Al–Ir": 2.59, "Ir–Ir": 2.99}}, "roomiest_hole's_radius_A": {"bicrystal": 2.1, "bulk": 1.67}}, "r²SCAN_sites": {"about": "The 12 most disturbed of the boundary's unlike sites, and then the bulk's.", "columns": ["element", "height_over_the_boundary_A", "in_each_repeat", "bonds", "shortest_bond_A", "mean_bond_A", "voronoi_volume_A3", "bader_charge_e"], "rows": [["Ir", -0.12, 1, 6, 2.42, 2.63, 15.2, -2.1], ["Al", -0.1, 1, 5, 2.45, 2.55, 14.9, 2.13], ["Al", 0.51, 1, 7, 2.44, 2.61, 14.2, 2.24], ["Ir", 0.67, 1, 7, 2.44, 2.54, 13.9, -2.58], ["Al", -2.33, 1, 7, 2.42, 2.56, 13.5, 2.26], ["Ir", -2.32, 1, 7, 2.45, 2.54, 13.3, -2.75], ["Ir", -1.12, 1, 7, 2.43, 2.51, 13.0, -2.72], ["Ir", 1.82, 1, 7, 2.54, 2.58, 14.3, -2.61], ["Al", -1.1, 1, 7, 2.44, 2.52, 13.0, 2.28], ["Al", 1.68, 1, 7, 2.45, 2.62, 14.8, 2.23], ["Al", -1.21, 1, 7, 2.57, 2.77, 16.4, 2.09], ["Ir", -1.66, 1, 7, 2.54, 2.65, 15.2, -2.08], ["Ir", "bulk", null, 8, 2.59, 2.59, 13.4, -2.33], ["Al", "bulk", null, 8, 2.59, 2.59, 13.4, 2.33]]}, "r²SCAN_other_forms": [{"repeat_in_coincidence_cells": 1, "boundary_energy_J_m2": 1.493, "excess_volume_A3_per_A2": 0.45}, {"repeat_in_coincidence_cells": 2, "boundary_energy_J_m2": 1.532, "excess_volume_A3_per_A2": 0.43}], "r²SCAN_structure": {"about": "The relaxed bicrystal, in Cartesian Å. One boundary lies at z = 13.29, and the other at about 0.", "cell": [[5.185, 0.0, 0.0], [0.0, 11.201, 0.0], [0.0, 0.0, 26.573]], "atoms": ["Al 1.74 7.09 0.51", "Ir 4.32 7.25 0.67", "Al 3.53 9.76 0.92", "Al 0.11 1.18 0.93", "Ir 0.92 9.82 0.94", "Ir 2.69 1.02 1.13", "Al 1.81 3.40 1.68", "Ir 4.36 3.47 1.82", "Al 3.39 5.76 2.43", "Ir 0.80 5.79 2.46", "Al 0.02 8.20 2.79", "Ir 2.59 8.21 2.81", "Al 1.78 10.65 3.14", "Ir 4.36 10.62 3.18", "Al 3.49 1.80 3.53", "Ir 0.91 1.78 3.59", "Al 5.17 4.15 4.14", "Ir 2.59 4.15 4.17", "Al 1.73 6.59 4.64", "Ir 4.31 6.61 4.69", "Al 3.47 9.02 5.05", "Ir 0.88 9.02 5.08", "Al 0.02 0.21 5.46", "Ir 2.61 0.20 5.48", "Ir 4.33 2.57 5.95", "Al 1.73 2.57 5.96", "Al 3.45 4.98 6.45", "Ir 0.87 4.98 6.45", "Ir 2.59 7.41 6.92", "Al 0.00 7.41 6.94", "Ir 4.31 9.81 7.36", "Al 1.73 9.82 7.37", "Ir 0.85 0.97 7.78", "Al 3.43 0.96 7.81", "Ir 2.61 3.38 8.26", "Al 0.00 3.40 8.31", "Ir 4.32 5.79 8.72", "Al 1.73 5.80 8.76", "Ir 0.85 8.24 9.19", "Al 3.46 8.25 9.24", "Ir 2.54 10.59 9.71", "Al 5.14 10.54 9.79", "Ir 4.29 1.74 10.04", "Al 1.66 1.74 10.05", "Ir 0.89 4.20 10.55", "Al 3.50 4.39 10.80", "Al 0.03 6.64 10.96", "Ir 2.56 6.74 10.96", "Ir 4.20 8.96 11.63", "Al 1.62 8.88 12.08", "Ir 0.79 0.11 12.09", "Al 3.38 0.11 12.12", "Ir 2.56 2.52 12.16", "Al 5.13 2.54 12.19", "Ir 4.27 6.40 13.17", "Al 1.66 6.23 13.18", "Al 3.44 4.11 13.80", "Ir 0.87 3.95 13.96", "Al 1.65 1.44 14.21", "Al 5.08 10.02 14.21", "Ir 4.27 1.38 14.23", "Ir 2.50 10.18 14.41", "Al 3.38 7.80 14.97", "Ir 0.82 7.73 15.10", "Al 1.80 5.44 15.72", "Ir 4.38 5.42 15.75", "Al 5.17 3.00 16.07", "Ir 2.60 2.99 16.10", "Al 3.40 0.55 16.43", "Ir 0.83 0.58 16.46", "Al 1.69 9.40 16.81", "Ir 4.27 9.42 16.87", "Al 0.01 7.05 17.43", "Ir 2.60 7.05 17.46", "Al 3.46 4.61 17.93", "Ir 0.88 4.59 17.97", "Al 1.71 2.18 18.34", "Ir 4.31 2.18 18.36", "Al 5.17 10.99 18.75", "Ir 2.57 11.00 18.77", "Ir 0.85 8.63 19.24", "Al 3.46 8.63 19.25", "Al 1.73 6.22 19.74", "Ir 4.32 6.22 19.74", "Ir 2.60 3.79 20.21", "Al 5.18 3.79 20.23", "Ir 0.87 1.39 20.65", "Al 3.45 1.39 20.66", "Ir 4.34 10.23 21.07", "Al 1.76 10.24 21.09", "Ir 2.57 7.82 21.54", "Al 5.18 7.80 21.60", "Ir 0.87 5.41 22.01", "Al 3.45 5.40 22.04", "Ir 4.34 2.96 22.47", "Al 1.72 2.95 22.53", "Ir 2.64 0.61 22.99", "Al 0.05 0.66 23.07", "Ir 0.89 9.46 23.32", "Al 3.52 9.46 23.34", "Ir 4.30 7.00 23.83", "Al 1.69 6.81 24.09", "Al 5.15 4.56 24.24", "Ir 2.63 4.47 24.25", "Ir 0.98 2.24 24.92", "Al 3.57 2.32 25.36", "Ir 4.40 11.09 25.37", "Al 1.81 11.09 25.40", "Ir 2.63 8.68 25.45", "Al 0.05 8.66 25.48", "Ir 0.91 4.80 26.46", "Al 3.52 4.98 26.47"]}, "run_times": ["search for the boundary's low forms, on the learned potential NEP89 (in LAMMPS) and the learned potential PET-MAD, 2 runs: 504 to 600 s each on 16 vCPUs (AMD EPYC).", "r²SCAN relaxation of the bulk, in our DFT code (2 atoms): 16 s on 16 vCPUs (AMD EPYC).", "r²SCAN relaxation of one form of the boundary, with single points of it and of the perfect crystal, in our DFT code, 3 runs (104 to 112 atoms): 429 to 1,046 s each on 16 vCPUs (AMD EPYC, Intel Xeon).", "r²SCAN relaxation of one form of the boundary, with single points of it and of the perfect crystal, in our DFT code (212 atoms): 833 s on 32 vCPUs (AMD EPYC).", "r²SCAN single points of the bicrystal and the perfect crystal, in our DFT code, 3 runs (104 to 212 atoms): 601 to 1,905 s each on 32 vCPUs (AMD EPYC).", "search for the weakest cut, on the learned potential PET-MAD (112 atoms): 142 s on 16 vCPUs (AMD EPYC).", "r²SCAN relaxation and single point of the cleaved cell, in our DFT code (112 atoms): 1,101 s on 32 vCPUs (AMD EPYC).", "PBEsol relaxation of the bulk, in our DFT code (2 atoms): 14 s on 16 vCPUs (AMD EPYC).", "PBEsol single points of the bicrystal and the perfect crystal, in our DFT code (112 atoms): 482 s on 16 vCPUs (AMD EPYC).", "PBEsol single point of the cleaved cell, in our DFT code (112 atoms): 321 s on 32 vCPUs (AMD EPYC).", "RPBE relaxation of the bulk, in our DFT code (2 atoms): 12 s on 16 vCPUs (AMD EPYC).", "RPBE single points of the bicrystal and the perfect crystal, in our DFT code (112 atoms): 442 s on 16 vCPUs (AMD EPYC).", "RPBE single point of the cleaved cell, in our DFT code (112 atoms): 322 s on 32 vCPUs (AMD EPYC)."]}